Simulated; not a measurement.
{"series": "Zr in silicides, on a non-metal's site", "what_changes": "the host", "about": "These values are gathered from the members' own records, and the series may have further members that aren't given here. A pair of members is compared in the methods that have both. The methods disagree on it if two put it in opposite orders, each by more than any stated margin, and it's otherwise too close to tell if one is within that margin. Signs are counted likewise. A percentage is null where the mean size is within the margin. Agreement between methods doesn't show that they're right.", "quantities": [{"quantity": "the solution energy from the guest's element, with the replaced atom going to its own pure element, in eV", "methods_and_checks": [{"for": ["C49 TiSi₂ (Si site)", "TiSi (Si site)", "Ti₅Si₃ (Si site)", "Ni₂Si (Si site)", "Ni₃Si (Si site)", "NbSi₂ (Si site)", "MoSi₂ (Si site)", "Mo₃Si (Si site)", "RhSi (Si site)", "Pd₂Si (Si site)", "TaSi₂ (Si site)", "WSi₂ (Si site)", "IrSi (Si site)"], "about": "Calculated in the DFT code at 0 K, at r²SCAN's structures, which began from a learned potential's search. The other methods are single points. These solution energies haven't been checked against measurements."}, {"for": ["VSi₂ (Si site)", "CoSi (Si site)"], "about": "The other methods are single points. These solution energies haven't been checked against measurements."}], "members": [{"member": "C49 TiSi₂ (Si site)", "r²SCAN": 0.98, "PBEsol": 1.16, "RPBE": 0.91, "optB86b-vdW": 0.94}, {"member": "TiSi (Si site)", "r²SCAN": 3.81, "PBEsol": 3.74, "RPBE": 3.55, "optB86b-vdW": 3.56}, {"member": "Ti₅Si₃ (Si site)", "r²SCAN": 4.26, "PBEsol": 4.1, "RPBE": 3.96, "optB86b-vdW": 3.9}, {"member": "VSi₂ (Si site)"}, {"member": "CoSi (Si site)"}, {"member": "Ni₂Si (Si site)", "r²SCAN": 1.3, "PBEsol": 1.4, "RPBE": 1.11, "optB86b-vdW": 1.06}, {"member": "Ni₃Si (Si site)", "r²SCAN": 0.88, "PBEsol": 0.98, "RPBE": 0.65, "optB86b-vdW": 0.59}, {"member": "NbSi₂ (Si site)", "r²SCAN": 1.86, "PBEsol": 2.05, "RPBE": 1.81, "optB86b-vdW": 1.75}, {"member": "MoSi₂ (Si site)", "note": "Its own record lists a doubt.", "r²SCAN": 2.01, "PBEsol": 2.2, "RPBE": 1.92, "optB86b-vdW": 1.82}, {"member": "Mo₃Si (Si site)", "r²SCAN": 2.7, "PBEsol": 2.78, "RPBE": 2.48, "optB86b-vdW": 2.44}, {"member": "RhSi (Si site)", "r²SCAN": 1.47, "PBEsol": 1.75, "RPBE": 1.4, "optB86b-vdW": 1.35}, {"member": "Pd₂Si (Si site)", "r²SCAN": 0.46, "PBEsol": 0.84, "RPBE": 0.43, "optB86b-vdW": 0.5}, {"member": "TaSi₂ (Si site)", "r²SCAN": 2.03, "PBEsol": 2.16, "RPBE": 1.91, "optB86b-vdW": 1.85}, {"member": "WSi₂ (Si site)", "note": "Its own record lists a doubt.", "r²SCAN": 2.36, "PBEsol": 2.48, "RPBE": 2.2, "optB86b-vdW": 2.1}, {"member": "IrSi (Si site)", "r²SCAN": 0.81, "PBEsol": 1.08, "RPBE": 0.78, "optB86b-vdW": 0.69}]}]}